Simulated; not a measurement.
{"formula": "Ca2YRuO6", "space_group": "Pc", "property": "altermagnetism and spin splitting", "method": {"name": "r²SCAN", "program": "dft", "known_error": "Its classing of a given order agreed with a second analysis for all 137 antiferromagnets in our tests, so it is as sure as the calculated order and structure."}, "notes": ["The remaining notes are on the crystal's structure and ground state.", "r²SCAN can choose the wrong magnetic order, or give one to a crystal that really has none."], "caution": "The crystal's structure or ground state is in some doubt; see the notes after the results.", "structure": {"cell": {"a": 5.469, "b": 5.807, "c": 9.655, "beta": 124.6}, "sites": [["Ca", "2a", 0, 0.1899, 0], ["Ca", "2a", 0.2642, 0.2419, 0.746], ["Y", "2a", 0.5301, 0.318, 0.4901], ["Ru", "2a", 0.7632, 0.2495, 0.2459], ["O", "2a", 0.1267, 0.1922, 0.4729], ["O", "2a", 0.4179, 0.3137, 0.0184], ["O", "2a", 0.5272, 0.0804, 0.3049], ["O", "2a", 0.662, 0.4758, 0.8226], ["O", "2a", 0.8441, 0.0392, 0.6699], ["O", "2a", 0.9942, 0.4343, 0.1924]], "relaxed_in": "r²SCAN", "starting_structure": "a guess, made by putting other elements into another crystal's structure, and relaxing or resizing it with learned potentials"}, "values": {"is_altermagnet": false, "largest_spin_moment_within_a_sphere_μB": 1.6, "best_other_order_less_best_altermagnet_meV_per_magnetic_atom": -0.6}, "ground_state": {"method": "r²SCAN", "program": "dft", "energy_above_hull_meV_per_atom": 13, "magnetic_order": "antiferromagnetic"}, "notes_on_the_results": {"notes": ["In the calculated order, spins are opposed in all of the Ru–Ru pairs at 5.47 Å and in half at 5.63 Å. The real crystal's pattern can be another.", "It isn't an altermagnet, since a translation takes one spin's atoms to the other's, which makes the two spins' bands the same at every k-point. Of the orders that were searched, the best altermagnet lies 0.6 meV per Ru higher.", "The remaining notes are on the crystal's structure and ground state.", "Without a U, the gap in r²SCAN of a compound with moments on an open d shell can be several times too narrow.", "The ground state leaves out spin–orbit coupling, which is strong on Ru, and can change or remove the moments, and with them the order and any gap."]}}